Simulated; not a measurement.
{"series": "Wet etching by water, helped by H₃PO₄, with 3 further water molecules: Ge–SiH₃, with OH or SiH₃ on the centre", "what_changes": "the number of SiH₃ groups on the centre", "about": "These values are gathered from the members' own records, and the series may have further members that aren't given here. A pair of members is compared in the methods that have both. The methods disagree on it if two put it in opposite orders, each by more than any stated margin, and it's otherwise too close to tell if one is within that margin. Signs are counted likewise. A percentage is null where the mean size is within the margin. Agreement between methods doesn't show that they're right.", "quantities": [{"quantity": "the free-energy barrier at 25 °C, in kJ/mol, as the largest rise from the separate reactants, their complex or an intermediate", "methods_and_checks": ["Each cluster is a free molecule, whose name gives the bond that breaks after a dash, or as atoms 1 and 2 of its SMILES, and one step's rate isn't a film's etch rate. The functionals' values are def2-TZVPD single points by PySCF 2.15.1, in SMD water unless another continuum is named, on B3LYP-D4's structures, which a learned potential proposed, and with B3LYP-D4's vibrations. Any CCSD(T) is Psi4 1.11's DLPNO, with MP2's correction to the basis limit and ωB97M-V's solvation. The separate reactants are the cluster alone, and the etchant with its waters, each at 1 mol/L but for water, which is pure. Every method's barrier is along the path whose top is the lowest found by ωB97M-V, though it may start from a minimum beside that path, and every method's highest free energy is on that same path, which needn't be the lowest by the other methods. These calculations missed their check against measurements. ωB97M-V's barriers are 13 kJ/mol (17%) off on average for molecules in water, and order 49 of 53 clearly different pairs rightly, but its differences are about as far off as the measured ones are large. Against films' etch rates it's 27 kJ/mol (30%) off for Si, Ge and their compounds, and 44 (54%) too low for metals' oxides. It orders only 24 of 35 clear pairs of films rightly, and wrongly makes nitride faster than silica in dilute HF, and Ge slower than Si in H₂O₂.", "Water's own path also runs in such a bath, so a barrier above water's doesn't mean that this etchant slows the step."], "members": [{"member": "Ge(OH)₃–SiH₃", "note": "Direct.", "ωB97M-V": 182.1, "PBE0-D3(BJ)": 171.9, "r²SCAN-D4": 170.1, "LC-ωPBE-D3(BJ)": 189.8, "ωB97M-V in C-PCM": 191.5}, {"member": "Ge(SiH₃)(OH)₂–SiH₃", "note": "Direct. Its record lists a doubt.", "ωB97M-V": 174.6, "PBE0-D3(BJ)": 167.4, "r²SCAN-D4": 165.9, "LC-ωPBE-D3(BJ)": 184.5, "ωB97M-V in C-PCM": 193.2}, {"member": "Ge(SiH₃)₂(OH)–SiH₃", "note": "Direct.", "ωB97M-V": 174.2, "PBE0-D3(BJ)": 162.8, "r²SCAN-D4": 160.1, "LC-ωPBE-D3(BJ)": 177.9, "ωB97M-V in C-PCM": 181.6}, {"member": "Ge(SiH₃)₃–SiH₃", "note": "Direct.", "ωB97M-V": 199.2, "PBE0-D3(BJ)": 199.8, "r²SCAN-D4": 192.0, "LC-ωPBE-D3(BJ)": 200.5, "ωB97M-V in C-PCM": 205.1}], "agreement": {"margin": 4.0, "all methods": {"on_each_member's_sign": {"agree": 4, "disagree": 0}, "on_each_pair's_order": {"agree": 4, "disagree": 0, "too_close_to_tell": 2}}, "PBE0-D3(BJ) against ωB97M-V": {"on_each_member's_sign": {"agree": 4, "disagree": 0}, "on_each_pair's_order": {"agree": 5, "disagree": 0, "too_close_to_tell": 1}, "mean_difference": -7.05, "mean_absolute_difference_as_percent_of_the_mean_size": 4.0, "mean_absolute_difference_in_changes_between_members_as_percent_of_their_mean_size": 47.3}, "r²SCAN-D4 against ωB97M-V": {"on_each_member's_sign": {"agree": 4, "disagree": 0}, "on_each_pair's_order": {"agree": 5, "disagree": 0, "too_close_to_tell": 1}, "mean_difference": -10.5, "mean_absolute_difference_as_percent_of_the_mean_size": 5.8, "mean_absolute_difference_in_changes_between_members_as_percent_of_their_mean_size": 29.1}, "LC-ωPBE-D3(BJ) against ωB97M-V": {"on_each_member's_sign": {"agree": 4, "disagree": 0}, "on_each_pair's_order": {"agree": 5, "disagree": 0, "too_close_to_tell": 1}, "mean_difference": 5.65, "mean_absolute_difference_as_percent_of_the_mean_size": 3.1, "mean_absolute_difference_in_changes_between_members_as_percent_of_their_mean_size": 36.1}, "ωB97M-V in C-PCM against ωB97M-V": {"on_each_member's_sign": {"agree": 4, "disagree": 0}, "on_each_pair's_order": {"agree": 4, "disagree": 0, "too_close_to_tell": 2}, "mean_difference": 10.3, "mean_absolute_difference_as_percent_of_the_mean_size": 5.7, "mean_absolute_difference_in_changes_between_members_as_percent_of_their_mean_size": 48.6}}}, {"quantity": "the path's highest free energy above the separate reactants at 25 °C, in kJ/mol", "methods_and_checks": ["Each cluster is a free molecule, whose name gives the bond that breaks after a dash, or as atoms 1 and 2 of its SMILES, and one step's rate isn't a film's etch rate. The functionals' values are def2-TZVPD single points by PySCF 2.15.1, in SMD water unless another continuum is named, on B3LYP-D4's structures, which a learned potential proposed, and with B3LYP-D4's vibrations. Any CCSD(T) is Psi4 1.11's DLPNO, with MP2's correction to the basis limit and ωB97M-V's solvation. The separate reactants are the cluster alone, and the etchant with its waters, each at 1 mol/L but for water, which is pure. Every method's barrier is along the path whose top is the lowest found by ωB97M-V, though it may start from a minimum beside that path, and every method's highest free energy is on that same path, which needn't be the lowest by the other methods. These calculations missed their check against measurements. ωB97M-V's barriers are 13 kJ/mol (17%) off on average for molecules in water, and order 49 of 53 clearly different pairs rightly, but its differences are about as far off as the measured ones are large. Against films' etch rates it's 27 kJ/mol (30%) off for Si, Ge and their compounds, and 44 (54%) too low for metals' oxides. It orders only 24 of 35 clear pairs of films rightly, and wrongly makes nitride faster than silica in dilute HF, and Ge slower than Si in H₂O₂.", "Water's own path also runs in such a bath, so a barrier above water's doesn't mean that this etchant slows the step."], "members": [{"member": "Ge(OH)₃–SiH₃", "ωB97M-V": 182.1, "PBE0-D3(BJ)": 171.9, "r²SCAN-D4": 170.1, "LC-ωPBE-D3(BJ)": 189.8, "ωB97M-V in C-PCM": 191.5}, {"member": "Ge(SiH₃)(OH)₂–SiH₃", "ωB97M-V": 174.6, "PBE0-D3(BJ)": 167.4, "r²SCAN-D4": 165.9, "LC-ωPBE-D3(BJ)": 184.5, "ωB97M-V in C-PCM": 193.2}, {"member": "Ge(SiH₃)₂(OH)–SiH₃", "ωB97M-V": 174.2, "PBE0-D3(BJ)": 162.8, "r²SCAN-D4": 160.1, "LC-ωPBE-D3(BJ)": 177.9, "ωB97M-V in C-PCM": 181.6}, {"member": "Ge(SiH₃)₃–SiH₃", "ωB97M-V": 199.2, "PBE0-D3(BJ)": 199.8, "r²SCAN-D4": 192.0, "LC-ωPBE-D3(BJ)": 200.5, "ωB97M-V in C-PCM": 205.1}], "agreement": {"margin": 4.0, "all methods": {"on_each_member's_sign": {"agree": 4, "disagree": 0}, "on_each_pair's_order": {"agree": 4, "disagree": 0, "too_close_to_tell": 2}}, "PBE0-D3(BJ) against ωB97M-V": {"on_each_member's_sign": {"agree": 4, "disagree": 0}, "on_each_pair's_order": {"agree": 5, "disagree": 0, "too_close_to_tell": 1}, "mean_difference": -7.05, "mean_absolute_difference_as_percent_of_the_mean_size": 4.0, "mean_absolute_difference_in_changes_between_members_as_percent_of_their_mean_size": 47.3}, "r²SCAN-D4 against ωB97M-V": {"on_each_member's_sign": {"agree": 4, "disagree": 0}, "on_each_pair's_order": {"agree": 5, "disagree": 0, "too_close_to_tell": 1}, "mean_difference": -10.5, "mean_absolute_difference_as_percent_of_the_mean_size": 5.8, "mean_absolute_difference_in_changes_between_members_as_percent_of_their_mean_size": 29.1}, "LC-ωPBE-D3(BJ) against ωB97M-V": {"on_each_member's_sign": {"agree": 4, "disagree": 0}, "on_each_pair's_order": {"agree": 5, "disagree": 0, "too_close_to_tell": 1}, "mean_difference": 5.65, "mean_absolute_difference_as_percent_of_the_mean_size": 3.1, "mean_absolute_difference_in_changes_between_members_as_percent_of_their_mean_size": 36.1}, "ωB97M-V in C-PCM against ωB97M-V": {"on_each_member's_sign": {"agree": 4, "disagree": 0}, "on_each_pair's_order": {"agree": 4, "disagree": 0, "too_close_to_tell": 2}, "mean_difference": 10.3, "mean_absolute_difference_as_percent_of_the_mean_size": 5.7, "mean_absolute_difference_in_changes_between_members_as_percent_of_their_mean_size": 48.6}}}]}